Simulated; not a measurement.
{"material": "P-6m2 NbN(10-10) on 4H SiC(10-10)", "family": "metals on semiconductors and insulators", "design": {"substrate": "SiC 4H", "film": "NbN P-6m2", "fit": 1}, "method": "One abrupt interface between two stoichiometric slabs in vacuum, at 0 K, with the film strained to the substrate. Indices are on the axes of each space group's standard setting. Each crystal was relaxed beforehand in r²SCAN+rVV10 in VASP. The learned potential PET-MAD ranked its faces and endings, and with D3 chose the arrangement, and but for magnetic metals and some other magnets set the film's thinning and inner displacements and each slab's far face, which DFT holds as they are. r²SCAN+rVV10 in our DFT code (PAW, 480 eV, dipole correction) relaxed up to 6 Å on each side of the interface, and the same atoms of each slab alone, for up to three pairs of endings. The values are those of the pair with the highest work of separation less the cost of its two cuts, which is the potential's less what the bare slabs gain in DFT. Band edges are those of the unstrained bulk crystals in HSE06, plus any spin–orbit shift from r²SCAN in VASP, lined up by the atoms' potentials in each slab's middle, and followed to the interface along any field there.", "check_against_measurements": {"summary": "The barriers were compared with published measurements on 249 pairs, whatever face was measured and with a pair's two barriers related by its measured gap, and were 0.45 eV off for electrons and 0.53 for holes (root mean square), with the largest misses on wide gaps. Their differences between two substrates under one metal beat predicting none, though for electrons only narrowly without the gaps of over 5 eV, but those between two metals on one substrate didn't: they were 0.44 eV off against 0.38, though 70% of those measured at 0.2 eV or more had the right sign. The works were compared with those of 62 pairs, mostly from liquid drops on ceramics or glass and then raised by 28% (the median by which the solid metals' calculated surface energies exceed their liquids' measured surface tensions), and were 0.76 J/m² too high on average, most of all on nitrides, SiC and diamond, and their differences were worse than predicting none (1.04 against 0.54 J/m²). The dipole is unchecked. Where two metals' barriers were calculated to differ by 0.65 eV or more, the measured difference was typically a third of that, so a ranking of metals is the calculation's, and may not hold in real contacts. The 25 electron barriers that were calculated at 0.6 eV or less, with 1.5 eV or more for holes, were 0.5 eV too low on average. About a fifth of the library was added after this comparison: most of its magnets, ordered alloys and semimetals, every crystal of over 24 atoms, and those with Pr, Nd or a noble gas. Eleven electron barriers with those metals, seven of them Cr's, were then 0.77 eV off, or 0.43 without Cr on BN, which was 2.2 eV too low. Three more were stopped unfinished.", "properties": {"electron barrier": {"bar": "missed, with an error in a change of substrate of 0.63 eV, against a bar of 0.40 and 1.31 for predicting no change", "least_change_taken_as_resolved": "0.65 eV"}, "hole barrier": {"bar": "missed, with an error in a change of substrate of 0.80 eV, against a bar of 0.40 and 1.71 for predicting no change", "least_change_taken_as_resolved": "0.8 eV"}}, "failed": {"a barrier's change between two metals on one substrate": "an error of 0.44 eV, against a bar of 0.40 and 0.38 for predicting no change", "work of separation": "an error in a change of 1.04 J/m², against a bar of 0.45 and 0.54 for predicting no change"}}, "warnings": ["Nothing tests how far the two crystals would react in time, or whether this interface could be grown. Other faces, endings or oxygen contents can give very different values."], "caution": "Some of these results are doubtful; see the notes after them.", "substrate": {"formula": "SiC", "space_group": "P6_3mc (4H)", "lattice_lengths_A": [3.074, 3.074, 10.063], "face": "(10-10)", "cells_in_the_ending": 1, "outer_planes_before_relaxing": "SiC, Si₂C₂ at 0.9 Å, SiC at 1.8 Å, SiC at 2.7 Å", "on_the_relaxed_bare_face": "each element's outermost atom lies at a depth of 0.0 Å for C and 0.1 Å for Si", "hse06_gap_eV": 3.14, "r2scan_rvv10_gap_without_spin_orbit_coupling_eV": 2.57, "spin_orbit_coupling_included": false, "bare_ionisation_energy_eV": 6.39, "bare_electron_affinity_eV": 3.25}, "film": {"formula": "NbN", "space_group": "P-6m2", "lattice_lengths_A": [2.948, 2.948, 2.873], "face": "(10-10)", "cells_in_the_ending": 1, "outer_planes_before_relaxing": "N, Nb at 0.9 Å, N at 2.6 Å", "on_the_relaxed_bare_face": "each element's outermost atom lies at a depth of 0.0 Å for N and 0.6 Å for Nb", "note": "The lattice lengths are the unstrained crystal's, and the bare levels the strained film's.", "bare_work_function_eV": 5.6}, "fit": "11 cells of NbN(10-10) on 3 of SiC(10-10), with [1-21-1] along [1-210], in 92.8 Å² and 278 atoms; the film is strained by +0.8% and −1.2% in the plane and +0.2% along its normal", "values": {"electron_barrier_eV": 1.18, "hole_barrier_eV": 1.96, "work_of_separation_J_per_m2": 1.79, "shortest_distance_across_A": 1.54, "interface_dipole_eV": 1.17}, "standard_errors": {}, "definitions": {"electron_barrier_eV": "The substrate's conduction edge less the Fermi level.", "hole_barrier_eV": "The Fermi level less the substrate's valence edge.", "work_of_separation_J_per_m2": "The energy to part the interface into two relaxed slabs, with the film still strained.", "shortest_distance_across_A": "The shortest distance between an atom of the substrate and one of the film.", "interface_dipole_eV": "How far joining raises the film's levels against the substrate's, from where a common vacuum level puts them."}, "search": ["the learned potential PET-MAD, with D3's dispersion, relaxed 32 placings, and has a work of separation of 2.23 J/m² for this one", "SiC ends, before relaxing and in one cell of its face, in SiC, Si₂C₂ at 0.9 Å, SiC at 1.8 Å, SiC at 2.7 Å", "NbN ends, before relaxing and in one cell of its face, in N, Nb at 0.9 Å, N at 2.6 Å"], "other_endings": [], "bonding": "shortest distance across 1.54 Å (N–C, the film's atom first); contacts within 1.17 times their covalent radii and 0.7 Å of both atoms' shortest: N–C 4.3 per nm² at 1.54–1.61 Å, N–Si 5.4 per nm² at 1.72–1.88 Å, Nb–C 1.1 per nm² at 2.33 Å, Nb–Si 2.2 per nm² at 2.81–3.09 Å", "structure": {"cell_A": [[-9.222, 0.0, 0.0], [-3.074, -10.063, 0.0], [0.0, 0.0, 43.2]], "symbols": "Si C Si Si C C Si C Si C Si Si C C Si C Si C Si Si C C Si C Si C Si Si C C Si C Si C Si Si C C Si C Si C Si Si C C Si C Si C Si Si C C Si C Si C Si Si C C Si C Si C Si Si C C Si C Si C Si Si C C Si C Si C Si Si C C Si C Si C Si Si C C Si C Si C Si Si C C Si C Si C Si Si C C Si C Si C Si Si C C Si C Si C Si Si C C Si C Si C Si Si C C Si C Si C Si Si C C Si C Si C Si Si C C Si C Si C Si Si C C Si C Si C Si Si C C Si C Nb N Nb N Nb N Nb N Nb N Nb N Nb N Nb N Nb N Nb N Nb N Nb N Nb N Nb N Nb N Nb N Nb N Nb N Nb N Nb N Nb N Nb N Nb N Nb N Nb N Nb N Nb N Nb N Nb N Nb N Nb N Nb N Nb N Nb N Nb N Nb N Nb N Nb N Nb N Nb N Nb N Nb N Nb N Nb N Nb N Nb N Nb N Nb N Nb N Nb N Nb N Nb N Nb N Nb N Nb N", "substrate_atoms": 168, "positions_from_the_learned_potential_A": [[-7.69, -7.66, 6.76], [-7.69, -9.37, 6.7], [-3.08, -0.08, 7.31], [-6.15, -5.0, 7.61], [-6.15, -1.87, 7.54], [-6.15, -6.8, 7.31], [-7.69, -2.44, 8.28], [-7.69, -4.37, 8.35], [-9.22, -7.6, 9.26], [-9.22, -9.44, 9.22], [-7.69, -10.06, 10.09], [-7.69, -5.02, 10.15], [-7.69, -1.88, 10.13], [-7.69, -6.89, 10.08], [-6.15, -2.48, 10.99], [-6.15, -4.4, 11.0], [-7.68, -7.55, 11.89], [-7.68, -9.44, 11.89], [-6.15, -10.06, 12.77], [-6.15, -5.03, 12.77], [-6.15, -1.88, 12.77], [-6.15, -6.92, 12.77], [-7.68, -2.52, 13.66], [-7.68, -4.41, 13.66], [-9.22, -7.55, 14.55], [-9.22, -9.44, 14.55], [-7.68, -10.06, 15.44], [-7.68, -5.03, 15.44], [-7.68, -1.88, 15.44], [-7.68, -6.92, 15.44], [-6.15, -2.52, 16.32], [-6.15, -4.41, 16.32], [-7.68, -7.55, 17.21], [-7.68, -9.44, 17.21], [-6.15, -10.06, 18.1], [-6.15, -5.03, 18.1], [-6.15, -1.88, 18.1], [-6.15, -6.92, 18.1], [-7.68, -2.52, 18.99], [-7.68, -4.41, 18.99], [-9.22, -7.54, 19.92], [-9.2, -9.43, 19.91], [-7.66, -10.04, 20.83], [-7.69, -5.05, 20.76], [-7.7, -1.86, 20.71], [-7.66, -6.94, 20.82], [-6.16, -2.52, 21.51], [-6.13, -4.42, 21.61], [-7.69, -7.56, 22.66], [-7.6, -9.45, 22.72], [-9.26, -10.02, 23.46], [-9.27, -5.13, 23.44], [-9.25, -1.82, 23.32], [-9.22, -6.91, 23.33], [-7.7, -2.48, 24.03], [-7.67, -4.35, 24.2], [-4.61, -7.66, 6.76], [-4.61, -9.37, 6.7], [-9.22, -0.08, 7.31], [-3.08, -5.0, 7.61], [-3.08, -1.87, 7.54], [-3.08, -6.8, 7.31], [-4.61, -2.44, 8.28], [-4.61, -4.37, 8.35], [-6.15, -7.6, 9.26], [-6.15, -9.44, 9.22], [-4.61, -10.06, 10.09], [-4.61, -5.02, 10.15], [-4.61, -1.88, 10.13], [-4.61, -6.89, 10.08], [-3.07, -2.48, 10.99], [-3.07, -4.4, 11.0], [-4.61, -7.55, 11.89], [-4.61, -9.44, 11.89], [-3.07, -10.06, 12.77], [-3.07, -5.03, 12.77], [-3.07, -1.88, 12.77], [-3.07, -6.92, 12.77], [-4.61, -2.52, 13.66], [-4.61, -4.41, 13.66], [-6.15, -7.55, 14.55], [-6.15, -9.44, 14.55], [-4.61, -10.06, 15.44], [-4.61, -5.03, 15.44], [-4.61, -1.88, 15.44], [-4.61, -6.92, 15.44], [-3.07, -2.52, 16.32], [-3.07, -4.41, 16.32], [-4.61, -7.55, 17.21], [-4.61, -9.44, 17.21], [-3.07, -10.06, 18.1], [-3.07, -5.03, 18.1], [-3.07, -1.88, 18.1], [-3.07, -6.92, 18.1], [-4.61, -2.52, 18.99], [-4.61, -4.41, 18.99], [-6.15, -7.55, 19.9], [-6.13, -9.44, 19.91], [-4.59, -10.03, 20.8], [-4.62, -5.05, 20.71], [-4.61, -1.86, 20.73], [-4.62, -6.93, 20.84], [-3.08, -2.52, 21.55], [-3.11, -4.38, 21.5], [-4.63, -7.53, 22.67], [-4.54, -9.4, 22.64], [-2.89, -0.07, 23.56], [-6.15, -5.01, 23.38], [-6.23, -1.81, 23.18], [-6.15, -6.91, 23.62], [-4.71, -2.29, 24.02], [-4.61, -4.19, 24.14], [-10.76, -7.66, 6.76], [-10.76, -9.37, 6.7], [-6.15, -0.08, 7.31], [-9.22, -5.0, 7.61], [-9.22, -1.87, 7.54], [-9.22, -6.8, 7.31], [-1.54, -2.44, 8.28], [-1.54, -4.37, 8.35], [-3.07, -7.6, 9.26], [-3.08, -9.44, 9.22], [-10.76, -10.06, 10.09], [-1.54, -5.02, 10.15], [-1.54, -1.88, 10.13], [-10.76, -6.89, 10.08], [-9.22, -2.48, 10.99], [-9.22, -4.4, 11.0], [-10.76, -7.55, 11.89], [-10.76, -9.44, 11.89], [-9.22, -10.06, 12.77], [-9.22, -5.03, 12.77], [-9.22, -1.88, 12.77], [-9.22, -6.92, 12.77], [-1.54, -2.52, 13.66], [-1.54, -4.41, 13.66], [-3.07, -7.55, 14.55], [-3.07, -9.44, 14.55], [-10.76, -10.06, 15.44], [-1.54, -5.03, 15.44], [-1.54, -1.88, 15.44], [-10.76, -6.92, 15.44], [-9.22, -2.52, 16.32], [-9.22, -4.41, 16.32], [-10.76, -7.55, 17.21], [-10.76, -9.44, 17.21], [-9.22, -10.06, 18.1], [-9.22, -5.03, 18.1], [-9.22, -1.88, 18.1], [-9.22, -6.92, 18.1], [-1.54, -2.52, 18.99], [-1.54, -4.41, 18.99], [-3.08, -7.54, 19.9], [-3.07, -9.43, 19.89], [-10.75, -10.03, 20.77], [-10.74, -5.03, 20.75], [-1.54, -1.86, 20.74], [-10.79, -6.9, 20.8], [-9.22, -2.5, 21.56], [-9.2, -4.39, 21.64], [-10.77, -7.49, 22.64], [-10.75, -9.37, 22.54], [-12.18, -9.98, 23.51], [-3.14, -4.98, 23.22], [-3.05, -1.89, 23.33], [-3.15, -6.81, 23.57], [-1.52, -2.68, 24.03], [-1.65, -4.45, 23.98], [-8.76, -3.86, 36.5], [-6.94, -4.78, 35.66], [-7.36, -3.41, 33.97], [-5.55, -4.32, 33.11], [-8.76, -3.86, 31.4], [-6.94, -4.78, 30.55], [-7.36, -3.41, 28.89], [-5.54, -4.37, 28.03], [-5.98, -2.97, 26.46], [-7.06, -4.72, 25.6], [-2.33, -4.77, 36.5], [-9.74, -5.69, 35.66], [-10.16, -4.32, 33.97], [-8.34, -5.24, 33.11], [-2.33, -4.78, 31.4], [-9.74, -5.69, 30.55], [-10.17, -4.34, 28.86], [-8.32, -5.25, 28.06], [-8.77, -3.86, 26.44], [-9.65, -5.7, 25.78], [-5.13, -5.69, 36.5], [-3.31, -6.61, 35.66], [-3.73, -5.24, 33.97], [-1.91, -6.15, 33.11], [-5.13, -5.69, 31.4], [-3.31, -6.61, 30.55], [-3.73, -5.26, 28.82], [-1.92, -6.18, 27.95], [-2.24, -4.77, 26.21], [-3.25, -6.69, 25.19], [-7.92, -6.6, 36.5], [-6.11, -7.52, 35.66], [-6.53, -6.15, 33.97], [-4.71, -7.07, 33.11], [-7.92, -6.61, 31.4], [-6.1, -7.52, 30.55], [-6.5, -6.16, 28.83], [-4.71, -7.07, 27.89], [-5.1, -5.7, 26.21], [-6.1, -7.37, 25.18], [-10.72, -7.52, 36.5], [-8.9, -8.44, 35.66], [-9.32, -7.07, 33.97], [-7.5, -7.98, 33.11], [-10.72, -7.52, 31.4], [-8.9, -8.44, 30.55], [-9.33, -7.08, 28.83], [-7.49, -7.98, 27.97], [-7.94, -6.64, 26.27], [-8.85, -8.47, 25.59], [-4.29, -8.43, 36.5], [-11.7, -9.35, 35.66], [-2.89, -7.98, 33.97], [-10.3, -8.9, 33.11], [-4.29, -8.44, 31.4], [-11.69, -9.35, 30.55], [-2.9, -7.98, 28.79], [-10.31, -8.89, 27.92], [-10.65, -7.54, 26.16], [-11.83, -9.47, 25.24], [-7.08, -9.35, 36.5], [-2.19, -0.2, 35.66], [-5.69, -8.9, 33.97], [-3.87, -9.81, 33.11], [-7.08, -9.35, 31.4], [-2.19, -0.2, 30.55], [-5.68, -8.88, 28.81], [-3.88, -9.77, 27.95], [-4.33, -8.42, 26.13], [-2.32, -0.13, 25.34], [-6.8, -0.2, 36.5], [-4.99, -1.12, 35.66], [-8.48, -9.81, 33.97], [-3.59, -0.66, 33.11], [-6.8, -0.2, 31.4], [-4.98, -1.12, 30.55], [-8.49, -9.8, 28.83], [-3.6, -0.64, 28.0], [-7.12, -9.34, 26.26], [-4.94, -1.3, 25.52], [-0.38, -1.12, 36.5], [-7.78, -2.03, 35.66], [-8.2, -0.66, 33.97], [-6.39, -1.58, 33.11], [-0.38, -1.12, 31.4], [-7.78, -2.03, 30.55], [-8.21, -0.65, 28.85], [-6.38, -1.56, 28.03], [-6.78, -0.2, 26.2], [-7.76, -2.06, 25.69], [-3.17, -2.03, 36.5], [-1.36, -2.95, 35.66], [-1.78, -1.58, 33.97], [-9.18, -2.49, 33.11], [-3.17, -2.03, 31.4], [-1.35, -2.95, 30.55], [-1.78, -1.56, 28.87], [-9.18, -2.47, 28.06], [-0.37, -1.06, 26.35], [-1.33, -2.79, 25.76], [-5.97, -2.95, 36.5], [-4.15, -3.86, 35.66], [-4.57, -2.49, 33.97], [-2.75, -3.41, 33.11], [-5.97, -2.95, 31.4], [-4.15, -3.86, 30.55], [-4.57, -2.5, 28.88], [-2.75, -3.43, 28.02], [-3.17, -2.03, 26.42], [-4.19, -3.91, 25.59]], "relaxed_positions_A": [[-7.69, -7.66, 6.76], [-7.69, -9.37, 6.7], [-3.08, -0.08, 7.31], [-6.15, -5.0, 7.61], [-6.15, -1.87, 7.54], [-6.15, -6.8, 7.31], [-7.69, -2.44, 8.28], [-7.69, -4.37, 8.35], [-9.22, -7.6, 9.26], [-9.22, -9.44, 9.22], [-7.69, -10.06, 10.09], [-7.69, -5.02, 10.15], [-7.69, -1.88, 10.13], [-7.69, -6.89, 10.08], [-6.15, -2.48, 10.99], [-6.15, -4.4, 11.0], [-7.68, -7.55, 11.89], [-7.68, -9.44, 11.89], [-6.15, -10.06, 12.77], [-6.15, -5.03, 12.77], [-6.15, -1.88, 12.77], [-6.15, -6.92, 12.77], [-7.68, -2.52, 13.66], [-7.68, -4.41, 13.66], [-9.22, -7.55, 14.55], [-9.22, -9.44, 14.55], [-7.68, -10.06, 15.44], [-7.68, -5.03, 15.44], [-7.68, -1.88, 15.44], [-7.68, -6.92, 15.44], [-6.15, -2.52, 16.32], [-6.15, -4.41, 16.32], [-7.68, -7.55, 17.21], [-7.68, -9.44, 17.21], [-6.15, -10.06, 18.1], [-6.15, -5.03, 18.1], [-6.15, -1.88, 18.1], [-6.15, -6.92, 18.1], [-7.68, -2.52, 18.99], [-7.68, -4.41, 18.99], [-9.22, -7.54, 19.92], [-9.2, -9.43, 19.91], [-7.67, -10.04, 20.84], [-7.69, -5.06, 20.77], [-7.7, -1.87, 20.71], [-7.66, -6.94, 20.82], [-6.16, -2.53, 21.51], [-6.13, -4.43, 21.62], [-7.72, -7.57, 22.67], [-7.61, -9.46, 22.73], [-9.29, -10.04, 23.48], [-9.27, -5.16, 23.46], [-9.23, -1.82, 23.34], [-9.25, -6.94, 23.37], [-7.68, -2.49, 24.05], [-7.67, -4.37, 24.25], [-4.61, -7.66, 6.76], [-4.61, -9.37, 6.7], [-9.22, -0.08, 7.31], [-3.08, -5.0, 7.61], [-3.08, -1.87, 7.54], [-3.08, -6.8, 7.31], [-4.61, -2.44, 8.28], [-4.61, -4.37, 8.35], [-6.15, -7.6, 9.26], [-6.15, -9.44, 9.22], [-4.61, -10.06, 10.09], [-4.61, -5.02, 10.15], [-4.61, -1.88, 10.13], [-4.61, -6.89, 10.08], [-3.07, -2.48, 10.99], [-3.07, -4.4, 11.0], [-4.61, -7.55, 11.89], [-4.61, -9.44, 11.89], [-3.07, -10.06, 12.77], [-3.07, -5.03, 12.77], [-3.07, -1.88, 12.77], [-3.07, -6.92, 12.77], [-4.61, -2.52, 13.66], [-4.61, -4.41, 13.66], [-6.15, -7.55, 14.55], [-6.15, -9.44, 14.55], [-4.61, -10.06, 15.44], [-4.61, -5.03, 15.44], [-4.61, -1.88, 15.44], [-4.61, -6.92, 15.44], [-3.07, -2.52, 16.32], [-3.07, -4.41, 16.32], [-4.61, -7.55, 17.21], [-4.61, -9.44, 17.21], [-3.07, -10.06, 18.1], [-3.07, -5.03, 18.1], [-3.07, -1.88, 18.1], [-3.07, -6.92, 18.1], [-4.61, -2.52, 18.99], [-4.61, -4.41, 18.99], [-6.15, -7.55, 19.91], [-6.14, -9.44, 19.91], [-4.59, -10.04, 20.8], [-4.62, -5.05, 20.72], [-4.61, -1.87, 20.73], [-4.61, -6.93, 20.84], [-3.08, -2.52, 21.57], [-3.1, -4.39, 21.52], [-4.64, -7.53, 22.67], [-4.55, -9.41, 22.64], [-2.91, -0.06, 23.57], [-6.15, -5.02, 23.41], [-6.22, -1.83, 23.17], [-6.16, -6.92, 23.64], [-4.73, -2.3, 24.04], [-4.6, -4.19, 24.19], [-10.76, -7.66, 6.76], [-10.76, -9.37, 6.7], [-6.15, -0.08, 7.31], [-9.22, -5.0, 7.61], [-9.22, -1.87, 7.54], [-9.22, -6.8, 7.31], [-1.54, -2.44, 8.28], [-1.54, -4.37, 8.35], [-3.07, -7.6, 9.26], [-3.08, -9.44, 9.22], [-10.76, -10.06, 10.09], [-1.54, -5.02, 10.15], [-1.54, -1.88, 10.13], [-10.76, -6.89, 10.08], [-9.22, -2.48, 10.99], [-9.22, -4.4, 11.0], [-10.76, -7.55, 11.89], [-10.76, -9.44, 11.89], [-9.22, -10.06, 12.77], [-9.22, -5.03, 12.77], [-9.22, -1.88, 12.77], [-9.22, -6.92, 12.77], [-1.54, -2.52, 13.66], [-1.54, -4.41, 13.66], [-3.07, -7.55, 14.55], [-3.07, -9.44, 14.55], [-10.76, -10.06, 15.44], [-1.54, -5.03, 15.44], [-1.54, -1.88, 15.44], [-10.76, -6.92, 15.44], [-9.22, -2.52, 16.32], [-9.22, -4.41, 16.32], [-10.76, -7.55, 17.21], [-10.76, -9.44, 17.21], [-9.22, -10.06, 18.1], [-9.22, -5.03, 18.1], [-9.22, -1.88, 18.1], [-9.22, -6.92, 18.1], [-1.54, -2.52, 18.99], [-1.54, -4.41, 18.99], [-3.08, -7.54, 19.9], [-3.07, -9.43, 19.88], [-10.75, -10.04, 20.76], [-10.74, -5.03, 20.76], [-1.54, -1.86, 20.74], [-10.8, -6.9, 20.8], [-9.22, -2.51, 21.58], [-9.2, -4.39, 21.66], [-10.76, -7.51, 22.64], [-10.76, -9.38, 22.51], [-12.18, -9.98, 23.5], [-3.13, -4.99, 23.25], [-3.05, -1.89, 23.37], [-3.15, -6.83, 23.61], [-1.5, -2.68, 24.04], [-1.64, -4.46, 24.01], [-8.75, -3.85, 36.52], [-6.94, -4.77, 35.67], [-7.36, -3.39, 33.99], [-5.54, -4.31, 33.12], [-8.75, -3.85, 31.42], [-6.93, -4.77, 30.57], [-7.36, -3.39, 28.92], [-5.53, -4.34, 28.04], [-5.96, -2.95, 26.47], [-7.05, -4.71, 25.64], [-2.32, -4.76, 36.52], [-9.73, -5.68, 35.67], [-10.15, -4.31, 33.99], [-8.33, -5.22, 33.12], [-2.33, -4.77, 31.42], [-9.73, -5.68, 30.57], [-10.16, -4.32, 28.89], [-8.32, -5.23, 28.09], [-8.76, -3.86, 26.46], [-9.63, -5.71, 25.85], [-5.12, -5.68, 36.52], [-3.3, -6.59, 35.67], [-3.72, -5.22, 33.99], [-1.91, -6.14, 33.12], [-5.12, -5.68, 31.42], [-3.3, -6.6, 30.57], [-3.72, -5.24, 28.84], [-1.92, -6.17, 27.97], [-2.23, -4.76, 26.25], [-3.22, -6.68, 25.22], [-7.91, -6.59, 36.52], [-6.1, -7.51, 35.67], [-6.52, -6.14, 33.99], [-4.7, -7.05, 33.12], [-7.91, -6.6, 31.42], [-6.09, -7.51, 30.57], [-6.5, -6.14, 28.86], [-4.7, -7.05, 27.91], [-5.09, -5.68, 26.24], [-6.08, -7.34, 25.19], [-10.71, -7.51, 36.52], [-8.89, -8.42, 35.67], [-9.31, -7.05, 33.99], [-7.5, -7.97, 33.12], [-10.71, -7.51, 31.42], [-8.89, -8.42, 30.57], [-9.32, -7.06, 28.86], [-7.47, -7.96, 28.02], [-7.93, -6.63, 26.32], [-8.82, -8.43, 25.7], [-4.28, -8.42, 36.52], [-11.69, -9.34, 35.67], [-2.89, -7.97, 33.99], [-10.29, -8.88, 33.12], [-4.28, -8.43, 31.42], [-11.68, -9.34, 30.57], [-2.88, -7.96, 28.81], [-10.31, -8.87, 27.96], [-10.64, -7.52, 26.18], [-11.82, -9.46, 25.25], [-7.08, -9.34, 36.52], [-2.19, -0.19, 35.67], [-5.68, -8.88, 33.99], [-3.86, -9.8, 33.12], [-7.08, -9.34, 31.42], [-2.18, -0.19, 30.57], [-5.67, -8.87, 28.84], [-3.86, -9.77, 27.96], [-4.31, -8.41, 26.15], [-2.33, -0.09, 25.35], [-6.8, -0.19, 36.52], [-4.98, -1.11, 35.67], [-8.47, -9.8, 33.99], [-3.58, -0.65, 33.12], [-6.8, -0.19, 31.42], [-4.98, -1.11, 30.57], [-8.48, -9.79, 28.86], [-3.58, -0.63, 28.02], [-7.11, -9.32, 26.33], [-4.94, -1.28, 25.55], [-0.37, -1.1, 36.52], [-7.78, -2.02, 35.67], [-8.2, -0.65, 33.99], [-6.38, -1.56, 33.12], [-0.37, -1.11, 31.42], [-7.77, -2.02, 30.57], [-8.19, -0.63, 28.86], [-6.36, -1.55, 28.05], [-6.76, -0.17, 26.22], [-7.73, -2.05, 25.72], [-3.16, -2.02, 36.52], [-1.35, -2.94, 35.67], [-1.77, -1.56, 33.99], [-9.17, -2.48, 33.12], [-3.16, -2.02, 31.42], [-1.34, -2.94, 30.57], [-1.76, -1.56, 28.89], [-9.16, -2.46, 28.07], [-0.35, -1.04, 26.37], [-1.32, -2.77, 25.78], [-5.96, -2.93, 36.52], [-4.14, -3.85, 35.67], [-4.56, -2.48, 33.99], [-2.75, -3.39, 33.12], [-5.96, -2.94, 31.42], [-4.14, -3.85, 30.57], [-4.56, -2.48, 28.9], [-2.75, -3.41, 28.02], [-3.16, -1.98, 26.43], [-4.15, -3.91, 25.63]], "largest_force_eV_per_A": 0.044}, "notes_on_the_results": {"known_limit": "Against measurements of liquid metals on crystals with a gap, this method's works of separation did worse than predicting no change. They are those of ideal, clean faces, and can be many times the measured ones, above all on diamond, SiC and nitrides. ", "warnings": ["Alone, the slab of SiC has states deep in its gap, as a face that isn't fully reconstructed does. Its bare levels, the dipole and the work may therefore be far from a real surface's, and so may the line-up where the crystals hardly bond."]}, "run_times": ["structure search with the learned potential PET-MAD and D3 (278 atoms): 1,462 s on 16 vCPUs (AMD EPYC).", "r²SCAN+rVV10 potentials and edges of a bulk crystal in our DFT code (8 atoms): 9 s on 16 vCPUs (AMD EPYC).", "HSE06 band edges of a bulk crystal in our DFT code (8 atoms): 6 s on 16 vCPUs (AMD EPYC).", "r²SCAN+rVV10 relaxation of a slab in our DFT code, 3 runs (110 to 278 atoms): 77 to 449 s each on 16 vCPUs (AMD EPYC).", "r²SCAN+rVV10 single point of a slab in our DFT code (278 atoms): 275 s on 60 vCPUs (AMD EPYC).", "r²SCAN+rVV10 single point of a slab in our DFT code, 2 runs (110 to 168 atoms): 55 to 99 s each on 16 vCPUs (AMD EPYC)."]}